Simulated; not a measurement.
{"material": "Im-3m Ta(100) on P2/c LuTaO₄(11-1)", "family": "metals on semiconductors and insulators", "design": {"substrate": "LuTaO4", "film": "Ta", "fit": 1}, "method": "One abrupt interface between two stoichiometric slabs in vacuum, at 0 K, with the film strained to the substrate. Each crystal was relaxed beforehand in r²SCAN+rVV10 in VASP. The learned potential PET-MAD ranked its faces and endings, and with D3 chose the arrangement, and but for a ferromagnet set the film's thinning and inner displacements and each slab's far face, which DFT holds as they are. r²SCAN+rVV10 in our DFT code (PAW, 480 eV, dipole correction) relaxed up to 6 Å on each side of the interface, and the same atoms of each slab alone, for up to three pairs of endings. The values are those of the pair with the highest work of separation less what its two cuts cost in the potential. Band edges are those of the unstrained bulk crystals in HSE06, plus any spin–orbit shift from r²SCAN in VASP, lined up by the atoms' potentials in each slab's middle, and followed to the interface along any field there.", "check_against_measurements": {"summary": "The barriers were compared with published measurements on 249 pairs, whatever face was measured and with a pair's two barriers related by its measured gap, and were 0.45 eV off for electrons and 0.53 for holes (root mean square), with the largest misses on wide gaps. Their differences between two substrates under one metal beat predicting none, though for electrons only narrowly without the gaps of over 5 eV, but those between two metals on one substrate didn't: they were 0.44 eV off against 0.38, though 70% of those measured at 0.2 eV or more had the right sign. The works were compared with those of 62 pairs, mostly from liquid drops on ceramics or glass and then raised by 28% (the median by which the solid metals' calculated surface energies exceed their liquids' measured surface tensions), and were 0.76 J/m² too high on average, most of all on nitrides, SiC and diamond, and their differences were worse than predicting none (1.04 against 0.54 J/m²). The dipole is unchecked. Where two metals' barriers were calculated to differ by 0.65 eV or more, the measured difference was typically a third of that, so a ranking of metals is the calculation's, and may not hold in real contacts. The 25 electron barriers that were calculated at 0.6 eV or less, with 1.5 eV or more for holes, were 0.5 eV too low on average. About a fifth of the library was added after this comparison: most of its magnets, ordered alloys and semimetals, every crystal of over 24 atoms, and those with Pr, Nd or a noble gas. Eleven electron barriers with those metals, seven of them Cr's, were then 0.77 eV off, or 0.43 without Cr on BN, which was 2.2 eV too low. Three more were stopped unfinished.", "properties": {"electron barrier": {"bar": "missed, with an error in a change of substrate of 0.63 eV, against a bar of 0.40 and 1.31 for predicting no change", "least_change_taken_as_resolved": "0.65 eV"}, "hole barrier": {"bar": "missed, with an error in a change of substrate of 0.80 eV, against a bar of 0.40 and 1.71 for predicting no change", "least_change_taken_as_resolved": "0.8 eV"}}, "failed": {"a barrier's change between two metals on one substrate": "an error of 0.44 eV, against a bar of 0.40 and 0.38 for predicting no change", "work of separation": "an error in a change of 1.04 J/m², against a bar of 0.45 and 0.54 for predicting no change"}}, "known_limit": "Against measurements of liquid metals on crystals with a gap, this method's works of separation did worse than predicting no change. They are those of ideal, clean faces, and can be many times the measured ones, above all on diamond, SiC and nitrides. Where our DFT code holds a lanthanide's 4f shell in the core, it uses pslibrary's PAW files with an added f projector. That projector was set by agreement with VASP, so a repeat in VASP isn't wholly independent.", "warnings": ["The 4f electrons of Lu are held in the core, as for a trivalent atom.", "Nothing tests whether the two crystals would react, or whether this interface could be grown. Other faces, endings or oxygen contents can give very different values."], "substrate": {"formula": "LuTaO4", "space_group": "P2/c", "lattice_lengths_A": [5.021, 5.373, 5.188], "face": "(11-1)", "cells_in_the_ending": 1, "outer_planes_before_relaxing": "O₃, Lu₂TaO at 0.9 Å, TaO at 1.2 Å, O₃ at 2.0 Å", "hse06_gap_eV": 5.71, "spin_orbit_coupling_included": true, "bare_ionisation_energy_eV": 8.37, "bare_electron_affinity_eV": 2.66}, "film": {"formula": "Ta", "space_group": "Im-3m", "lattice_lengths_A": [3.294, 3.294, 3.294], "face": "(100)", "cells_in_the_ending": 1, "outer_planes_before_relaxing": "Ta, Ta at 1.6 Å", "bare_work_function_eV": 3.81}, "fit": "4 cells of Ta(100) on 1 of LuTaO₄(11-1), with [010] along [101], in 45.0 Å² and 100 atoms; the film is strained by +4.1% and −0.4% in the plane and −2.4% along its normal", "values": {"electron_barrier_eV": 1.28, "hole_barrier_eV": 4.43, "work_of_separation_J_per_m2": 2.1, "shortest_distance_across_A": 1.97, "interface_dipole_eV": -0.13}, "standard_errors": {}, "definitions": {"electron_barrier_eV": "The substrate's conduction edge less the Fermi level.", "hole_barrier_eV": "The Fermi level less the substrate's valence edge.", "work_of_separation_J_per_m2": "The energy to part the interface into two relaxed slabs, with the film still strained.", "shortest_distance_across_A": "The shortest distance between an atom of the substrate and one of the film.", "interface_dipole_eV": "How far joining raises the film's levels against the substrate's, from where a common vacuum level puts them."}, "search": ["the learned potential PET-MAD, with D3's dispersion, relaxed 32 placings, and has a work of separation of 2.38 J/m² for this one", "LuTaO₄ ends, before relaxing and in one cell of its face, in O₃, Lu₂TaO at 0.9 Å, TaO at 1.2 Å, O₃ at 2.0 Å"], "other_endings": [], "bonding": "shortest distance across 1.97 Å (Ta–O, the film's atom first); contacts within 1.17 times their covalent radii and 0.7 Å of both atoms' shortest: Ta–O 13.3 per nm² at 1.97–2.43 Å", "structure": {"cell_A": [[6.843, 0.0, 0.0], [3.296, 6.574, 0.0], [0.0, 0.0, 43.2]], "symbols": "O O O O Ta Lu Lu Ta O O O O O O O O Ta Lu Lu Ta O O O O O O O O Ta Lu Lu Ta O O O O O O O O Ta Lu Lu Ta O O O O O O O O Ta Lu Lu Ta O O O O O O O O Ta Lu Lu Ta O O O O Ta Ta Ta Ta Ta Ta Ta Ta Ta Ta Ta Ta Ta Ta Ta Ta Ta Ta Ta Ta Ta Ta Ta Ta Ta Ta Ta Ta", "substrate_atoms": 72, "positions_from_the_learned_potential_A": [[7.76, 4.82, 7.22], [4.66, 5.22, 7.59], [6.68, 1.03, 7.5], [2.68, 1.46, 7.91], [6.41, 4.19, 8.33], [4.73, 0.65, 8.36], [2.92, 3.73, 8.42], [1.23, 0.35, 8.44], [4.98, 2.84, 8.37], [7.73, 3.22, 9.28], [6.37, 5.77, 9.39], [9.62, 5.78, 9.4], [1.15, 0.76, 10.42], [4.71, 0.95, 10.56], [3.2, 3.27, 10.61], [5.94, 3.73, 11.23], [9.62, 6.28, 11.3], [7.99, 2.81, 11.42], [6.19, 5.98, 11.57], [4.57, 2.56, 11.67], [8.24, 5.09, 11.74], [4.16, 5.5, 12.31], [6.22, 1.35, 12.44], [2.9, 1.42, 12.53], [4.44, 3.03, 13.58], [7.97, 3.1, 13.67], [6.45, 5.5, 13.78], [9.25, 5.91, 14.37], [2.78, 1.9, 14.44], [4.43, 5.04, 14.54], [6.21, 1.59, 14.66], [7.85, 4.73, 14.76], [1.38, 0.72, 14.84], [4.18, 1.13, 15.42], [2.67, 3.54, 15.54], [6.19, 3.6, 15.63], [7.74, 5.21, 16.67], [4.42, 5.28, 16.76], [6.45, 1.11, 16.88], [2.41, 1.52, 17.46], [6.08, 4.08, 17.54], [4.43, 0.65, 17.64], [2.66, 3.77, 17.76], [1.01, 0.34, 17.86], [4.68, 2.9, 17.93], [7.48, 3.31, 18.52], [5.97, 5.72, 18.63], [9.49, 5.78, 18.72], [0.92, 0.79, 19.79], [4.39, 0.87, 19.91], [2.92, 3.37, 20.0], [5.68, 3.75, 20.6], [9.39, 6.26, 20.62], [7.73, 2.86, 20.73], [5.95, 5.99, 20.89], [4.3, 2.54, 20.91], [8.01, 5.1, 21.11], [3.88, 5.57, 21.76], [6.01, 1.36, 21.69], [2.55, 1.49, 21.82], [4.23, 2.97, 22.84], [7.71, 3.12, 23.11], [6.31, 5.66, 23.16], [8.94, 6.22, 24.28], [2.58, 2.05, 23.72], [4.2, 5.2, 23.93], [6.02, 1.81, 23.82], [7.54, 4.81, 24.31], [1.25, 0.77, 24.39], [3.87, 1.26, 24.91], [2.59, 3.79, 24.68], [5.73, 3.77, 24.74], [5.52, 3.7, 35.98], [7.2, 5.35, 34.59], [5.53, 3.71, 32.94], [7.21, 5.35, 31.31], [5.55, 3.73, 29.72], [7.23, 5.37, 27.91], [5.56, 3.64, 26.68], [2.1, 3.7, 35.98], [3.78, 5.35, 34.59], [2.11, 3.71, 32.94], [3.79, 5.35, 31.31], [2.1, 3.73, 29.73], [3.81, 5.39, 27.97], [2.2, 3.62, 26.7], [5.58, 0.42, 35.98], [7.27, 2.06, 34.59], [5.59, 0.42, 32.94], [7.27, 2.06, 31.31], [5.58, 0.38, 29.72], [7.25, 1.96, 28.05], [5.33, 0.43, 26.37], [2.16, 0.42, 35.98], [3.84, 2.06, 34.59], [2.17, 0.42, 32.94], [3.85, 2.06, 31.31], [2.15, 0.39, 29.71], [3.84, 2.06, 28.23], [2.2, 0.61, 26.38]], "relaxed_positions_A": [[7.76, 4.82, 7.22], [4.66, 5.22, 7.59], [6.68, 1.03, 7.5], [2.68, 1.46, 7.91], [6.41, 4.19, 8.33], [4.73, 0.65, 8.36], [2.92, 3.73, 8.42], [1.23, 0.35, 8.44], [4.98, 2.84, 8.37], [7.73, 3.22, 9.28], [6.37, 5.77, 9.39], [9.62, 5.78, 9.4], [1.15, 0.76, 10.42], [4.71, 0.95, 10.56], [3.2, 3.27, 10.61], [5.94, 3.73, 11.23], [9.62, 6.28, 11.3], [7.99, 2.81, 11.42], [6.19, 5.98, 11.57], [4.57, 2.56, 11.67], [8.24, 5.09, 11.74], [4.16, 5.5, 12.31], [6.22, 1.35, 12.44], [2.9, 1.42, 12.53], [4.44, 3.03, 13.58], [7.97, 3.1, 13.67], [6.45, 5.5, 13.78], [9.25, 5.91, 14.37], [2.78, 1.9, 14.44], [4.43, 5.04, 14.54], [6.21, 1.59, 14.66], [7.85, 4.73, 14.76], [1.38, 0.72, 14.84], [4.18, 1.13, 15.42], [2.67, 3.54, 15.54], [6.19, 3.6, 15.63], [7.74, 5.21, 16.67], [4.42, 5.28, 16.76], [6.45, 1.11, 16.88], [2.41, 1.52, 17.46], [6.08, 4.08, 17.54], [4.43, 0.65, 17.64], [2.66, 3.77, 17.76], [1.01, 0.34, 17.86], [4.68, 2.9, 17.93], [7.48, 3.31, 18.52], [5.97, 5.72, 18.63], [9.49, 5.78, 18.72], [0.9, 0.82, 19.76], [4.4, 0.87, 19.87], [2.91, 3.35, 19.95], [5.7, 3.73, 20.58], [9.38, 6.27, 20.61], [7.74, 2.85, 20.76], [5.98, 6.0, 20.9], [4.29, 2.54, 20.91], [8.01, 5.09, 21.07], [3.9, 5.56, 21.69], [6.0, 1.34, 21.69], [2.56, 1.48, 21.79], [4.23, 3.01, 22.79], [7.69, 3.12, 23.06], [6.3, 5.64, 23.06], [8.91, 6.23, 24.25], [2.58, 2.09, 23.74], [4.24, 5.18, 23.82], [6.03, 1.81, 23.82], [7.56, 4.8, 24.24], [1.23, 0.7, 24.25], [3.94, 1.33, 24.82], [2.63, 3.88, 24.59], [5.73, 3.8, 24.69], [5.42, 3.69, 35.95], [7.11, 5.33, 34.56], [5.43, 3.69, 32.91], [7.11, 5.33, 31.28], [5.44, 3.73, 29.65], [7.13, 5.35, 27.92], [5.44, 3.63, 26.64], [2.0, 3.69, 35.95], [3.68, 5.33, 34.56], [2.01, 3.69, 32.91], [3.69, 5.33, 31.28], [2.01, 3.72, 29.67], [3.72, 5.41, 27.97], [2.14, 3.55, 26.6], [5.49, 0.4, 35.95], [7.17, 2.04, 34.56], [5.49, 0.4, 32.91], [7.17, 2.04, 31.28], [5.49, 0.37, 29.65], [7.12, 1.96, 28.02], [5.23, 0.42, 26.36], [2.07, 0.4, 35.95], [3.75, 2.04, 34.56], [2.07, 0.4, 32.91], [3.75, 2.04, 31.28], [2.06, 0.38, 29.66], [3.74, 2.05, 28.15], [2.08, 0.69, 26.25]], "largest_force_eV_per_A": 0.043}, "run_times": ["structure search with the learned potential PET-MAD and D3 (100 atoms): 219 s on 16 vCPUs (Intel Xeon).", "r²SCAN+rVV10 potentials and edges of a bulk crystal in our DFT code (12 atoms): 5 s on 16 vCPUs (AMD EPYC).", "HSE06 band edges of a bulk crystal in our DFT code (12 atoms): 39 s on 16 vCPUs (AMD EPYC).", "r²SCAN+rVV10 relaxation of a slab in our DFT code, 2 runs (72 to 100 atoms): 292 to 2,289 s each on 16 vCPUs (AMD EPYC).", "r²SCAN+rVV10 single point of a slab in our DFT code, 2 runs (72 to 100 atoms): 177 to 864 s each on 16 vCPUs (AMD EPYC).", "r²SCAN+rVV10 relaxation of a slab in our DFT code (28 atoms): 38 s on 16 vCPUs (AMD EPYC).", "r²SCAN+rVV10 single point of a slab in our DFT code (28 atoms): 50 s on 16 vCPUs (AMD EPYC)."]}